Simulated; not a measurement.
{"material": "Fm-3m Li₃Sb(111) on R-3m Bi₂Te₃(0001)", "family": "junctions of semiconductors and insulators", "design": {"substrate": "Bi2Te3", "film": "Li3Sb", "fit": 1}, "method": "One abrupt interface between two stoichiometric slabs in vacuum, at 0 K, with the film strained to the substrate. Indices are on the axes of each space group's standard setting. Each crystal was relaxed beforehand in r²SCAN+rVV10 in VASP. The learned potential PET-MAD ranked its faces and endings, and with D3 chose the arrangement, and but for magnetic metals and some other magnets set the film's thinning and inner displacements and each slab's far face, which DFT holds as they are. r²SCAN+rVV10 in our DFT code (PAW, 480 eV, dipole correction) relaxed up to 6 Å on each side of the interface, and the same atoms of each slab alone, for up to three pairs of endings. The values are those of the pair with the highest work of separation less the cost of its two cuts, which is the potential's less what the bare slabs gain in DFT. Band edges are those of the unstrained bulk crystals in HSE06, plus any spin–orbit shift, lined up by the atoms' potentials in each slab's middle, and followed to the interface along any field there. The spin–orbit shifts of Bi₂Te₃ are HSE06's own, on that build. They're how far the whole zone's edges move, against the mean potential, when the coupling is turned on. The spin–orbit shifts of Li₃Sb are from r²SCAN in VASP.", "check_against_measurements": {"summary": "The valence offsets were compared with published measurements on 103 pairs, whatever face was measured, and the conduction offsets on 40, many of them derived from measured gaps. They were 0.91 and 0.93 eV off (root mean square). Half of the valence offsets were within 0.38 eV, but 19 missed by over 1 eV, and the worst by 3.9 eV. Sorted afterwards, those with a face that is said to be made neutral by a partly filled plane, or with a warning of a field, did no better than predicting no change, and those with a gap of over 6 eV were about 1.2 eV off. The work and the dipole are unchecked. About a fifth of the library was added after this comparison: most of its magnets, ordered alloys and semimetals, every crystal of over 24 atoms, and those with Pr, Nd or a noble gas.", "properties": {"valence offset": {"bar": "missed, with a mean error in a change of 0.92 eV, against a bar of 0.35 and 1.76 for predicting no change", "least_change_taken_as_resolved": "0.95 eV"}, "conduction offset": {"bar": "missed, with a mean error in a change of 0.70 eV, against a bar of 0.35 and 1.42 for predicting no change", "least_change_taken_as_resolved": "0.95 eV"}}}, "known_limit": "Our DFT code often warns that a k-mesh, which is shifted off Γ, lacks the crystal's symmetry. For 107 bulk crystals with that warning, the HSE06 gaps were within 0.1 eV of VASP's. Its effect on the slabs is untested.", "warnings": ["Nothing tests how far the two crystals would react in time, or whether this interface could be grown. Other faces, endings or oxygen contents can give very different values."], "caution": "Some of these results are doubtful; see the notes after them.", "substrate": {"formula": "Bi2Te3", "space_group": "R-3m", "lattice_lengths_A": [4.393, 4.393, 31.582], "face": "(0001)", "cells_in_the_ending": 1, "outer_planes_before_relaxing": "Te, Bi at 1.7 Å", "on_the_relaxed_bare_face": "each element's outermost atom lies at a depth of 0.0 Å for Te and 1.7 Å for Bi", "hse06_gap_eV": 0.08, "r2scan_rvv10_gap_without_spin_orbit_coupling_eV": 0.72, "spin_orbit_coupling_included": true, "bare_ionisation_energy_eV": 5.3, "bare_electron_affinity_eV": 5.22}, "film": {"formula": "Li3Sb", "space_group": "Fm-3m", "lattice_lengths_A": [6.526, 6.526, 6.526], "face": "(111)", "cells_in_the_ending": 2, "outer_planes_before_relaxing": "Li, Li₂ at 0.9 Å, Sb₂ at 1.9 Å, Li₂ at 2.8 Å", "on_the_relaxed_bare_face": "each element's outermost atom lies at a depth of 0.0 Å for Li and 1.2 Å for Sb", "note": "The lattice lengths are the unstrained crystal's, and the bare levels the strained film's.", "hse06_gap_eV": 1.03, "r2scan_rvv10_gap_without_spin_orbit_coupling_eV": 1.08, "spin_orbit_coupling_included": true, "bare_ionisation_energy_eV": 2.83, "bare_electron_affinity_eV": 1.8}, "fit": "2 cells of Li₃Sb(111) on 2 of Bi₂Te₃(0001), with [1-10] along [1-210], in 33.4 Å² and 78 atoms; the film is strained by −4.8% and −4.8% in the plane and −0.6% along its normal", "values": {"valence_offset_eV": null, "conduction_offset_eV": null, "work_of_separation_J_per_m2": 0.56, "shortest_distance_across_A": 2.78, "interface_dipole_eV": null, "alignment": null}, "standard_errors": {"valence_offset_eV": null, "conduction_offset_eV": null, "interface_dipole_eV": null}, "definitions": {"valence_offset_eV": "The film's valence edge less the substrate's.", "conduction_offset_eV": "The film's conduction edge less the substrate's.", "work_of_separation_J_per_m2": "The energy to part the interface into two relaxed slabs, with the film still strained.", "shortest_distance_across_A": "The shortest distance between an atom of the substrate and one of the film.", "interface_dipole_eV": "How far joining raises the film's levels against the substrate's, from where a common vacuum level puts them.", "standard_errors": "Rough allowances for tied endings, a field in a slab, charge in r²SCAN's bands or a semimetal's gap on the k-mesh. They aren't statistical, and leave out the method's own error."}, "search": ["the learned potential PET-MAD, with D3's dispersion, relaxed 32 placings, and has a work of separation of 0.90 J/m² for this one", "Bi₂Te₃ ends, before relaxing and in one cell of its face, in Te, Bi at 1.7 Å", "Li₃Sb(111) is made neutral by a partly filled outer plane, and ends, before relaxing and in 2 cells of its face, in Li, Li₂ at 0.9 Å, Sb₂ at 1.9 Å, Li₂ at 2.8 Å"], "other_endings": [], "bonding": "shortest distance across 2.78 Å (Li–Te, the film's atom first); contacts within 1.17 times their covalent radii and 0.7 Å of both atoms' shortest: Li–Te 6.0 per nm² at 2.78–2.80 Å", "structure": {"cell_A": [[4.393, 0.0, 0.0], [0.0, 7.609, 0.0], [0.0, 0.0, 67.2]], "symbols": "Te Bi Te Bi Te Te Bi Te Bi Te Te Bi Te Bi Te Te Bi Te Bi Te Te Bi Te Bi Te Te Bi Te Bi Te Li Li Li Sb Sb Li Li Li Li Li Li Sb Sb Li Li Li Li Li Li Sb Sb Li Li Li Li Li Li Sb Sb Li Li Li Li Li Li Sb Sb Li Li Li Li Li Li Sb Sb Li Li Li", "substrate_atoms": 30, "positions_from_the_learned_potential_A": [[0.01, 0.0, 7.4], [2.2, 1.27, 9.11], [0.0, 2.54, 11.17], [0.0, 0.0, 13.21], [2.2, 1.27, 14.93], [0.0, 2.54, 17.94], [2.2, 3.8, 19.66], [2.2, 1.27, 21.7], [0.0, 2.54, 23.74], [2.2, 3.8, 25.46], [2.2, 1.27, 28.47], [4.39, 2.54, 30.19], [4.38, 0.01, 32.29], [2.19, 1.27, 34.28], [4.39, 2.55, 35.99], [2.2, 3.81, 7.4], [0.01, 5.08, 9.11], [2.2, 6.34, 11.17], [2.2, 3.8, 13.21], [4.39, 5.07, 14.93], [2.2, 6.34, 17.94], [4.39, 7.61, 19.66], [4.39, 5.07, 21.7], [2.2, 6.34, 23.74], [4.39, 7.61, 25.46], [0.0, 5.07, 28.47], [2.2, 6.34, 30.19], [2.19, 3.8, 32.3], [4.38, 5.06, 34.22], [2.18, 6.32, 36.02], [2.16, 1.22, 59.8], [2.15, 3.98, 59.42], [4.36, 7.37, 59.26], [2.16, 6.37, 58.3], [4.35, 2.46, 58.63], [2.16, 1.29, 57.35], [4.36, 5.0, 57.66], [2.16, 3.88, 56.53], [4.35, 7.51, 56.54], [2.15, 6.34, 55.56], [4.35, 2.51, 55.66], [2.15, 1.25, 54.66], [4.35, 5.06, 54.66], [2.15, 3.79, 53.73], [4.35, 7.59, 53.73], [2.15, 6.33, 52.79], [4.35, 2.52, 52.79], [2.15, 1.25, 51.85], [4.35, 5.06, 51.85], [2.15, 3.79, 50.92], [4.35, 7.59, 50.92], [2.15, 6.33, 49.98], [4.35, 2.52, 49.98], [2.15, 1.25, 49.05], [4.35, 5.06, 49.05], [2.15, 3.79, 48.11], [4.35, 7.59, 48.11], [2.15, 6.33, 47.17], [4.35, 2.52, 47.17], [2.15, 1.25, 46.24], [4.35, 5.06, 46.24], [2.15, 3.79, 45.3], [4.35, 7.59, 45.3], [2.15, 6.33, 44.37], [4.35, 2.52, 44.37], [2.15, 1.26, 43.47], [4.35, 5.04, 43.5], [2.16, 3.81, 42.47], [4.35, 7.58, 42.54], [2.17, 6.37, 41.46], [4.36, 2.48, 41.47], [2.16, 1.29, 40.5], [4.36, 5.04, 40.68], [2.16, 3.85, 39.66], [4.36, 7.55, 39.84], [2.16, 6.54, 38.75], [4.36, 2.36, 38.71], [4.35, 5.06, 37.92]], "relaxed_positions_A": [[0.01, 0.0, 7.4], [2.2, 1.27, 9.11], [0.0, 2.54, 11.17], [0.0, 0.0, 13.21], [2.2, 1.27, 14.93], [0.0, 2.54, 17.94], [2.2, 3.8, 19.66], [2.2, 1.27, 21.7], [0.0, 2.54, 23.74], [2.2, 3.8, 25.46], [2.2, 1.27, 28.47], [4.39, 2.54, 30.19], [4.39, -0.0, 32.25], [2.2, 1.25, 34.24], [4.39, 2.55, 35.95], [2.2, 3.81, 7.4], [0.01, 5.08, 9.11], [2.2, 6.34, 11.17], [2.2, 3.8, 13.21], [4.39, 5.07, 14.93], [2.2, 6.34, 17.94], [4.39, 7.61, 19.66], [4.39, 5.07, 21.7], [2.2, 6.34, 23.74], [4.39, 7.61, 25.46], [0.0, 5.07, 28.47], [2.2, 6.34, 30.19], [2.19, 3.8, 32.26], [4.39, 5.05, 34.19], [2.19, 6.33, 35.97], [2.16, 1.21, 59.86], [2.16, 3.98, 59.48], [4.36, 7.36, 59.32], [2.16, 6.37, 58.36], [4.36, 2.46, 58.69], [2.16, 1.29, 57.41], [4.36, 4.99, 57.72], [2.17, 3.88, 56.59], [4.36, 7.5, 56.6], [2.16, 6.34, 55.62], [4.36, 2.51, 55.72], [2.16, 1.25, 54.72], [4.36, 5.05, 54.72], [2.16, 3.79, 53.78], [4.36, 7.59, 53.78], [2.16, 6.32, 52.85], [4.36, 2.52, 52.85], [2.16, 1.25, 51.91], [4.36, 5.05, 51.91], [2.16, 3.79, 50.98], [4.36, 7.59, 50.98], [2.16, 6.32, 50.04], [4.36, 2.52, 50.04], [2.16, 1.25, 49.1], [4.36, 5.05, 49.1], [2.16, 3.79, 48.17], [4.36, 7.59, 48.17], [2.16, 6.32, 47.23], [4.36, 2.52, 47.23], [2.16, 1.25, 46.3], [4.36, 5.05, 46.3], [2.16, 3.79, 45.36], [4.36, 7.59, 45.36], [2.16, 6.32, 44.42], [4.36, 2.52, 44.42], [2.16, 1.26, 43.46], [4.36, 5.04, 43.51], [2.16, 3.81, 42.49], [4.36, 7.56, 42.58], [2.16, 6.4, 41.5], [4.36, 2.45, 41.56], [2.16, 1.31, 40.48], [4.36, 5.04, 40.72], [2.16, 3.87, 39.59], [4.36, 7.55, 39.83], [2.16, 6.57, 38.76], [4.36, 2.35, 38.72], [4.36, 5.05, 38.02]], "largest_force_eV_per_A": 0.015}, "notes_on_the_results": {"warnings": ["Spin–orbit coupling may close or invert Bi₂Te₃'s gap, so its edges may be out by a few tenths of an eV.", "Li₃Sb's bare levels, and so the dipole, are those of its partly filled plane, and may be far from a real surface's. So may the line-up, where the crystals hardly bond.", "The comparison with measurements had no search of the whole zone, and took every spin–orbit shift from r²SCAN, so it doesn't test how the edges of Bi₂Te₃ are found here."], "why_null": "Values of valence_offset_eV, conduction_offset_eV, interface_dipole_eV and alignment that aren't known to be sound are left out."}, "run_times": ["structure search with the learned potential PET-MAD and D3 (78 atoms): 161 s on 16 vCPUs (AMD EPYC).", "r²SCAN+rVV10 potentials and edges of a bulk crystal in our DFT code, 2 runs (4 to 5 atoms): 6 to 7 s each on 16 vCPUs (AMD EPYC).", "HSE06 band edges of a bulk crystal in our DFT code, 2 runs (4 to 5 atoms): 6 to 10 s each on 16 vCPUs (AMD EPYC).", "r²SCAN+rVV10 relaxation of a slab in our DFT code, 3 runs (30 to 78 atoms): 35 to 240 s each on 16 vCPUs (AMD EPYC, Intel Xeon).", "r²SCAN+rVV10 single point of a slab in our DFT code, 3 runs (30 to 78 atoms): 36 to 253 s each on 16 vCPUs (AMD EPYC, Intel Xeon).", "HSE06 band edges of Bi₂Te₃, at listed points and over the zone, in our DFT code (5 atoms): 14 s on 16 vCPUs (AMD EPYC).", "HSE06 band edges of Bi₂Te₃ over the zone, without and with spin–orbit coupling, each started from r²SCAN, in our DFT code (5 atoms): 174 s on 16 vCPUs (Intel Xeon).", "HSE06 band edges of Li₃Sb, at listed points and over the zone, in our DFT code (4 atoms): 6 s on 16 vCPUs (Intel Xeon)."]}